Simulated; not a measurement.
{"subject": "A step of wet etching: the Zr–N bond of Zr(NH₂)₃–NHZr(NH₂)₃, attacked in water by water, with 3 further water molecules", "context": "The cluster is a free molecule that stands for one site of a nitrogen-rich nitride of Zr, with no lattice to hold it. A metal starts with at most four neighbours here, fewer than it has in many solids, and so may react far more easily than its film. Its levels include its uptake of water, which is taken to be fast, so they aren't like for like with a nonmetal's. It can take up only the case's own few waters, which it shares with any second metal, so it may still have too few. The etchant is met in rinses and every aqueous bath. Clusters and etchants are crossed systematically, so this needn't be a workable etch, and one step's rate isn't a film's etch rate.", "cluster_smiles": "[NH2][Zr]([NH2])([NH2])[NH:2][Zr:1]([NH2])([NH2])[NH2]", "etchant_smiles": "[OH2:3]", "numbered_atoms": "1 is the centre, 2 leaves it, and 3 or an atom like it attacks. Protons on N, O, S and halogens are free to move, so the names are of the starting forms.", "total_charge": 0, "method": {"search": "A learned potential (OrbMol-v2), with a correction for the solvent that we fitted to DFT, searched at random for the complexes, intermediates and saddles, with protons passing directly or by way of the other molecules. It kept only paths on which the named etchant breaks the named bond, though a water may bind the centre too, and which leave the cluster's other bonds whole. So an attack by another of the molecules, on another bond or on a capping group may be faster.", "structures_and_vibrations": "B3LYP-D4 in PySCF, in a C-PCM continuum of water with SMD's radii (but at least 2 Å for metals), then converged the lowest candidates, followed each saddle downhill to both its ends by relaxations in short steps, and gave the vibrations, by differences of its forces. Its basis is def2-SVP on H to F, and def2-TZVP on heavier atoms without the main groups' f functions, with diffuse functions on N, chalcogens and halogens. Every structure, vibration and energy here is from DFT or beyond. "}, "no_result": "No relaxation of [NH2][Zr]([NH2])([NH2])[NH][Zr]([NH2])([NH2])[NH2] converged with its bonds intact.", "run_times": ["search by a learned potential (OrbMol-v2) plus a model of solvation (34 atoms): 1,039 s on 32 vCPUs (AMD EPYC).", "convergence of saddles, with the descents to their ends, by B3LYP-D4 in C-PCM water, in PySCF (34 atoms): 2,141 s on 16 vCPUs (AMD EPYC).", "relaxation of the lowest candidates by B3LYP-D4 in C-PCM water, in PySCF, 2 runs (34 atoms): 871 to 1,044 s each on 16 vCPUs (AMD EPYC).", "search by a learned potential (OrbMol-v2) plus a model of solvation, 4 runs (12 to 22 atoms): 34 to 353 s each on 16 vCPUs (AMD EPYC, Intel Xeon).", "relaxation of the lowest candidates by B3LYP-D4 in C-PCM water, in PySCF, 2 runs (22 atoms): 437 to 2,245 s each on 8 vCPUs (AMD EPYC).", "relaxation of the lowest candidates by B3LYP-D4 in C-PCM water, in PySCF, 4 runs (3 to 13 atoms): 17 to 162 s each on 4 vCPUs (AMD EPYC, Intel Xeon).", "vibrations by B3LYP-D4 in C-PCM water, in PySCF, 4 runs (3 to 13 atoms): 7 to 360 s each on 4 vCPUs (AMD EPYC, Intel Xeon).", "search by a learned potential (OrbMol-v2) plus a model of solvation (3 atoms): 10 s on 4 vCPUs (AMD EPYC)."]}